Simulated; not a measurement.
{"material": "Fm-3m Ag(100) on R-3m CdCN₂(01-12)", "family": "metals on semiconductors and insulators", "design": {"substrate": "CdCN2", "film": "Ag", "fit": 1}, "method": "One abrupt interface between two stoichiometric slabs in vacuum, at 0 K, with the film strained to the substrate. Indices are on the axes of each space group's standard setting. Each crystal was relaxed beforehand in r²SCAN+rVV10 in VASP. The learned potential PET-MAD ranked its faces and endings, and with D3 chose the arrangement, and but for magnetic metals and some other magnets set the film's thinning and inner displacements and each slab's far face, which DFT holds as they are. r²SCAN+rVV10 in our DFT code (PAW, 480 eV, dipole correction) relaxed up to 6 Å on each side of the interface, and the same atoms of each slab alone, for up to three pairs of endings. The values are those of the pair with the highest work of separation less the cost of its two cuts, which is the potential's less what the bare slabs gain in DFT. Band edges are those of the unstrained bulk crystals in HSE06, plus any spin–orbit shift from r²SCAN in VASP, lined up by the atoms' potentials in each slab's middle, and followed to the interface along any field there.", "check_against_measurements": {"summary": "The barriers were compared with published measurements on 249 pairs, whatever face was measured and with a pair's two barriers related by its measured gap, and were 0.45 eV off for electrons and 0.53 for holes (root mean square), with the largest misses on wide gaps. Their differences between two substrates under one metal beat predicting none, though for electrons only narrowly without the gaps of over 5 eV, but those between two metals on one substrate didn't: they were 0.44 eV off against 0.38, though 70% of those measured at 0.2 eV or more had the right sign. The works were compared with those of 62 pairs, mostly from liquid drops on ceramics or glass and then raised by 28% (the median by which the solid metals' calculated surface energies exceed their liquids' measured surface tensions), and were 0.76 J/m² too high on average, most of all on nitrides, SiC and diamond, and their differences were worse than predicting none (1.04 against 0.54 J/m²). The dipole is unchecked. Where two metals' barriers were calculated to differ by 0.65 eV or more, the measured difference was typically a third of that, so a ranking of metals is the calculation's, and may not hold in real contacts. The 25 electron barriers that were calculated at 0.6 eV or less, with 1.5 eV or more for holes, were 0.5 eV too low on average. About a fifth of the library was added after this comparison: most of its magnets, ordered alloys and semimetals, every crystal of over 24 atoms, and those with Pr, Nd or a noble gas. Eleven electron barriers with those metals, seven of them Cr's, were then 0.77 eV off, or 0.43 without Cr on BN, which was 2.2 eV too low. Three more were stopped unfinished.", "properties": {"electron barrier": {"bar": "missed, with an error in a change of substrate of 0.63 eV, against a bar of 0.40 and 1.31 for predicting no change", "least_change_taken_as_resolved": "0.65 eV"}, "hole barrier": {"bar": "missed, with an error in a change of substrate of 0.80 eV, against a bar of 0.40 and 1.71 for predicting no change", "least_change_taken_as_resolved": "0.8 eV"}}, "failed": {"a barrier's change between two metals on one substrate": "an error of 0.44 eV, against a bar of 0.40 and 0.38 for predicting no change", "work of separation": "an error in a change of 1.04 J/m², against a bar of 0.45 and 0.54 for predicting no change"}}, "known_limit": "Against measurements of liquid metals on crystals with a gap, this method's works of separation did worse than predicting no change. They are those of ideal, clean faces, and can be many times the measured ones, above all on diamond, SiC and nitrides. Our DFT code often warns that a k-mesh, which is shifted off Γ, lacks the crystal's symmetry. For 107 bulk crystals with that warning, the HSE06 gaps were within 0.1 eV of VASP's. Its effect on the slabs is untested.", "warnings": ["Nothing tests how far the two crystals would react in time, or whether this interface could be grown. Other faces, endings or oxygen contents can give very different values."], "substrate": {"formula": "CdCN2", "space_group": "R-3m", "lattice_lengths_A": [3.533, 3.533, 14.586], "face": "(01-12)", "cells_in_the_ending": 1, "outer_planes_before_relaxing": "N, CdC at 0.5 Å, N at 1.0 Å, N at 2.8 Å", "on_the_relaxed_bare_face": "each element's outermost atom lies at a depth of 0.0 Å for N, 0.3 Å for C and 0.4 Å for Cd", "hse06_gap_eV": 3.6, "r2scan_rvv10_gap_without_spin_orbit_coupling_eV": 2.73, "spin_orbit_coupling_included": true, "bare_ionisation_energy_eV": 5.7, "bare_electron_affinity_eV": 2.11}, "film": {"formula": "Ag", "space_group": "Fm-3m", "lattice_lengths_A": [4.083, 4.083, 4.083], "face": "(100)", "cells_in_the_ending": 1, "outer_planes_before_relaxing": "Ag, Ag at 2.0 Å", "note": "The lattice lengths are the unstrained crystal's, and the bare levels the strained film's.", "bare_work_function_eV": 4.34}, "fit": "9 cells of Ag(100) on 4 of CdCN₂(01-12), with [01-2] along [4-1-3-1], in 74.5 Å² and 166 atoms; the film is strained by +3.0% and −3.5% in the plane and +0.7% along its normal", "values": {"electron_barrier_eV": 1.99, "hole_barrier_eV": 1.61, "work_of_separation_J_per_m2": 0.81, "shortest_distance_across_A": 2.39, "interface_dipole_eV": 0.24}, "standard_errors": {}, "definitions": {"electron_barrier_eV": "The substrate's conduction edge less the Fermi level.", "hole_barrier_eV": "The Fermi level less the substrate's valence edge.", "work_of_separation_J_per_m2": "The energy to part the interface into two relaxed slabs, with the film still strained.", "shortest_distance_across_A": "The shortest distance between an atom of the substrate and one of the film.", "interface_dipole_eV": "How far joining raises the film's levels against the substrate's, from where a common vacuum level puts them."}, "search": ["the learned potential PET-MAD, with D3's dispersion, relaxed 32 placings, and has a work of separation of 0.80 J/m² for this one", "CdCN₂ ends, before relaxing and in one cell of its face, in N, CdC at 0.5 Å, N at 1.0 Å, N at 2.8 Å"], "other_endings": [], "bonding": "shortest distance across 2.39 Å (Ag–N, the film's atom first); contacts within 1.17 times their covalent radii and 0.7 Å of both atoms' shortest: Ag–N 4.0 per nm² at 2.39–2.51 Å, Ag–Cd 6.7 per nm² at 2.92–3.16 Å", "structure": {"cell_A": [[7.066, 5.273, 0.0], [-7.066, 5.273, 0.0], [0.0, 0.0, 43.2]], "symbols": "N Cd C N N Cd C N N Cd C N N Cd C N N Cd C N N Cd C N N Cd C N N Cd C N N Cd C N N Cd C N N Cd C N N Cd C N N Cd C N N Cd C N N Cd C N N Cd C N N Cd C N N Cd C N N Cd C N N Cd C N N Cd C N N Cd C N N Cd C N N Cd C N N Cd C N N Cd C N N Cd C N N Cd C N Ag Ag Ag Ag Ag Ag Ag Ag Ag Ag Ag Ag Ag Ag Ag Ag Ag Ag Ag Ag Ag Ag Ag Ag Ag Ag Ag Ag Ag Ag Ag Ag Ag Ag Ag Ag Ag Ag Ag Ag Ag Ag Ag Ag Ag Ag Ag Ag Ag Ag Ag Ag Ag Ag", "substrate_atoms": 112, "positions_from_the_learned_potential_A": [[-1.76, 7.15, 6.56], [3.54, 3.27, 6.96], [-1.76, 5.98, 6.88], [5.3, 4.78, 7.21], [-0.0, 8.4, 9.32], [5.3, 4.62, 9.65], [-3.53, 7.25, 9.72], [-3.53, 6.09, 10.13], [5.3, 4.31, 12.01], [-3.53, 5.81, 12.49], [-1.77, 8.45, 12.49], [-1.77, 7.31, 12.96], [-0.0, 5.49, 14.83], [-1.77, 6.99, 15.31], [3.53, 4.36, 15.31], [3.53, 3.22, 15.79], [-1.77, 6.68, 17.66], [3.53, 2.91, 18.13], [-1.77, 5.54, 18.13], [5.3, 4.41, 18.61], [0.0, 7.9, 20.52], [5.3, 4.11, 20.92], [-3.53, 6.75, 20.98], [-3.53, 5.61, 21.45], [-1.78, 9.1, 23.37], [-3.53, 5.31, 23.77], [-1.76, 7.93, 23.77], [-1.73, 6.77, 24.15], [1.77, 1.88, 6.56], [0.0, 3.27, 6.96], [-5.3, 5.98, 6.88], [1.77, 4.78, 7.21], [3.53, 3.13, 9.32], [1.77, 4.62, 9.65], [-0.0, 1.98, 9.72], [0.0, 0.82, 10.13], [1.77, 4.31, 12.01], [0.0, 0.54, 12.49], [1.77, 3.17, 12.49], [1.77, 2.04, 12.96], [-3.53, 5.49, 14.83], [1.77, 1.72, 15.31], [0.0, 4.36, 15.31], [0.0, 3.22, 15.79], [1.77, 1.4, 17.66], [-0.0, 2.91, 18.13], [-5.3, 5.54, 18.13], [1.77, 4.41, 18.61], [-3.53, 7.88, 20.51], [1.77, 4.11, 20.91], [-0.0, 1.47, 20.97], [0.0, 0.33, 21.43], [1.75, 3.82, 23.32], [-0.0, 0.05, 23.73], [1.78, 2.67, 23.74], [1.82, 1.52, 24.17], [1.77, 7.15, 6.56], [0.0, 8.54, 6.96], [1.77, 5.98, 6.88], [-5.3, 4.78, 7.21], [-3.53, 3.13, 9.32], [-5.3, 4.62, 9.65], [-0.0, 7.25, 9.72], [0.0, 6.09, 10.13], [-5.3, 4.31, 12.01], [-0.0, 5.81, 12.49], [1.77, 8.45, 12.49], [1.77, 7.31, 12.96], [3.53, 5.49, 14.83], [1.77, 6.99, 15.31], [0.0, 9.63, 15.31], [0.0, 8.5, 15.79], [1.77, 6.68, 17.66], [0.0, 8.18, 18.13], [1.77, 5.54, 18.13], [-5.3, 4.41, 18.61], [3.53, 7.89, 20.51], [-5.29, 4.13, 20.92], [0.0, 6.75, 20.96], [0.01, 5.61, 21.4], [1.76, 9.11, 23.35], [0.01, 5.32, 23.71], [1.77, 7.95, 23.73], [1.78, 6.78, 24.09], [-1.76, 1.88, 6.56], [-3.53, 3.27, 6.96], [5.3, 5.98, 6.88], [-1.76, 4.78, 7.21], [-0.0, 3.13, 9.32], [-1.77, 4.62, 9.65], [3.53, 7.25, 9.72], [3.53, 6.09, 10.13], [-1.77, 4.31, 12.01], [3.53, 5.81, 12.49], [-1.77, 3.17, 12.49], [-1.77, 2.04, 12.96], [-0.0, 0.22, 14.83], [-1.77, 1.72, 15.31], [-3.53, 4.36, 15.31], [-3.53, 3.22, 15.79], [-1.77, 1.4, 17.66], [-3.53, 2.91, 18.13], [5.3, 5.54, 18.13], [-1.77, 4.41, 18.61], [-0.01, 2.61, 20.51], [-1.77, 4.13, 20.91], [3.54, 6.75, 20.95], [3.54, 5.6, 21.4], [-1.77, 3.84, 23.31], [3.54, 5.33, 23.7], [-1.75, 2.68, 23.7], [-1.74, 1.52, 24.1], [-1.57, 3.74, 36.64], [0.39, 4.03, 34.62], [-1.56, 3.74, 32.55], [0.39, 4.04, 30.5], [-1.57, 3.74, 28.43], [0.37, 4.04, 26.44], [3.93, 6.67, 36.64], [-1.18, 1.69, 34.62], [3.93, 6.67, 32.55], [-1.18, 1.69, 30.5], [3.93, 6.67, 28.44], [-1.17, 1.65, 26.41], [2.36, 4.32, 36.64], [4.32, 4.62, 34.62], [2.36, 4.33, 32.55], [4.32, 4.62, 30.5], [2.35, 4.33, 28.44], [4.33, 4.58, 26.46], [-3.92, 5.5, 36.64], [-1.96, 5.79, 34.62], [-3.92, 5.5, 32.55], [-1.95, 5.79, 30.5], [-3.9, 5.51, 28.44], [-1.94, 5.8, 26.38], [1.57, 8.43, 36.64], [-3.53, 3.44, 34.62], [1.58, 8.43, 32.55], [-3.53, 3.45, 30.51], [1.59, 8.42, 28.45], [-3.53, 3.49, 26.43], [0.0, 6.08, 36.64], [1.96, 6.37, 34.62], [0.01, 6.09, 32.55], [1.97, 6.37, 30.5], [0.01, 6.09, 28.44], [1.99, 6.34, 26.39], [0.79, 1.98, 36.64], [2.75, 2.27, 34.62], [0.79, 1.98, 32.55], [2.74, 2.28, 30.5], [0.77, 1.98, 28.44], [2.75, 2.28, 26.42], [6.28, 4.91, 36.64], [-5.89, 5.2, 34.62], [6.29, 4.91, 32.55], [-5.87, 5.2, 30.5], [6.3, 4.92, 28.46], [-5.86, 5.19, 26.43], [-2.35, 7.84, 36.64], [-0.39, 8.13, 34.62], [-2.35, 7.84, 32.55], [-0.39, 8.14, 30.5], [-2.36, 7.83, 28.45], [-0.37, 8.17, 26.45]], "relaxed_positions_A": [[-1.76, 7.15, 6.56], [3.54, 3.27, 6.96], [-1.76, 5.98, 6.88], [5.3, 4.78, 7.21], [-0.0, 8.4, 9.32], [5.3, 4.62, 9.65], [-3.53, 7.25, 9.72], [-3.53, 6.09, 10.13], [5.3, 4.31, 12.01], [-3.53, 5.81, 12.49], [-1.77, 8.45, 12.49], [-1.77, 7.31, 12.96], [0.0, 5.49, 14.83], [-1.77, 6.99, 15.31], [3.53, 4.36, 15.31], [3.53, 3.22, 15.79], [-1.77, 6.68, 17.66], [3.53, 2.91, 18.13], [-1.77, 5.54, 18.13], [5.3, 4.41, 18.61], [0.01, 7.88, 20.48], [5.3, 4.1, 20.94], [-3.53, 6.73, 20.95], [-3.54, 5.59, 21.42], [-1.77, 9.09, 23.32], [-3.53, 5.26, 23.82], [-1.75, 7.91, 23.69], [-1.73, 6.75, 24.07], [1.77, 1.88, 6.56], [0.0, 3.27, 6.96], [-5.3, 5.98, 6.88], [1.77, 4.78, 7.21], [3.53, 3.13, 9.32], [1.77, 4.62, 9.65], [-0.0, 1.98, 9.72], [0.0, 0.82, 10.13], [1.77, 4.31, 12.01], [0.0, 0.54, 12.49], [1.77, 3.17, 12.49], [1.77, 2.04, 12.96], [-3.53, 5.49, 14.83], [1.77, 1.72, 15.31], [0.0, 4.36, 15.31], [0.0, 3.22, 15.79], [1.77, 1.4, 17.66], [0.0, 2.91, 18.13], [-5.3, 5.54, 18.13], [1.77, 4.41, 18.61], [-3.52, 7.87, 20.48], [1.77, 4.1, 20.93], [-0.0, 1.45, 20.95], [0.0, 0.32, 21.42], [1.76, 3.82, 23.27], [0.01, 0.02, 23.78], [1.79, 2.66, 23.67], [1.84, 1.52, 24.1], [1.77, 7.15, 6.56], [0.0, 8.54, 6.96], [1.77, 5.98, 6.88], [-5.3, 4.78, 7.21], [-3.53, 3.13, 9.32], [-5.3, 4.62, 9.65], [-0.0, 7.25, 9.72], [0.0, 6.09, 10.13], [-5.3, 4.31, 12.01], [0.0, 5.81, 12.49], [1.77, 8.45, 12.49], [1.77, 7.31, 12.96], [3.53, 5.49, 14.83], [1.77, 6.99, 15.31], [0.0, 9.63, 15.31], [0.0, 8.5, 15.79], [1.77, 6.68, 17.66], [0.0, 8.18, 18.13], [1.77, 5.54, 18.13], [-5.3, 4.41, 18.61], [3.53, 7.87, 20.48], [-5.3, 4.12, 20.94], [0.01, 6.73, 20.93], [0.01, 5.59, 21.39], [1.76, 9.1, 23.29], [0.01, 5.28, 23.76], [1.77, 7.92, 23.67], [1.78, 6.77, 24.06], [-1.76, 1.88, 6.56], [-3.53, 3.27, 6.96], [5.3, 5.98, 6.88], [-1.76, 4.78, 7.21], [-0.0, 3.13, 9.32], [-1.77, 4.62, 9.65], [3.53, 7.25, 9.72], [3.53, 6.09, 10.13], [-1.77, 4.31, 12.01], [3.53, 5.81, 12.49], [-1.77, 3.17, 12.49], [-1.77, 2.04, 12.96], [0.0, 0.22, 14.83], [-1.77, 1.72, 15.31], [-3.53, 4.36, 15.31], [-3.53, 3.22, 15.79], [-1.77, 1.4, 17.66], [-3.53, 2.91, 18.13], [5.3, 5.54, 18.13], [-1.77, 4.41, 18.61], [-0.0, 2.59, 20.48], [-1.77, 4.12, 20.93], [3.54, 6.73, 20.94], [3.54, 5.59, 21.4], [-1.78, 3.82, 23.26], [3.55, 5.3, 23.75], [-1.75, 2.65, 23.65], [-1.73, 1.51, 24.07], [-1.58, 3.73, 36.64], [0.39, 4.02, 34.62], [-1.57, 3.74, 32.56], [0.39, 4.03, 30.51], [-1.57, 3.73, 28.44], [0.37, 4.04, 26.45], [3.92, 6.66, 36.64], [-1.18, 1.68, 34.62], [3.92, 6.67, 32.56], [-1.19, 1.69, 30.51], [3.92, 6.67, 28.44], [-1.18, 1.64, 26.42], [2.35, 4.32, 36.64], [4.31, 4.61, 34.62], [2.35, 4.32, 32.56], [4.32, 4.61, 30.51], [2.34, 4.33, 28.44], [4.31, 4.57, 26.47], [-3.93, 5.49, 36.64], [-1.97, 5.78, 34.62], [-3.93, 5.49, 32.56], [-1.96, 5.78, 30.51], [-3.91, 5.5, 28.45], [-1.94, 5.8, 26.39], [1.56, 8.42, 36.64], [-3.54, 3.44, 34.62], [1.57, 8.42, 32.56], [-3.53, 3.44, 30.51], [1.59, 8.4, 28.45], [-3.53, 3.5, 26.44], [-0.01, 6.08, 36.64], [1.96, 6.37, 34.62], [-0.0, 6.08, 32.56], [1.96, 6.37, 30.51], [-0.0, 6.09, 28.44], [1.98, 6.36, 26.4], [0.78, 1.98, 36.64], [2.74, 2.27, 34.62], [0.78, 1.98, 32.56], [2.74, 2.28, 30.51], [0.76, 1.98, 28.45], [2.72, 2.26, 26.44], [6.27, 4.9, 36.64], [-5.89, 5.2, 34.62], [6.28, 4.91, 32.56], [-5.88, 5.2, 30.51], [6.28, 4.92, 28.46], [-5.88, 5.17, 26.46], [-2.36, 7.83, 36.64], [-0.4, 8.13, 34.62], [-2.36, 7.84, 32.56], [-0.4, 8.13, 30.51], [-2.36, 7.82, 28.45], [-0.39, 8.17, 26.47]], "largest_force_eV_per_A": 0.053}, "run_times": ["structure search with the learned potential PET-MAD and D3 (166 atoms): 389 s on 16 vCPUs (Intel Xeon).", "r²SCAN+rVV10 potentials and edges of a bulk crystal in our DFT code (4 atoms): 4 s on 16 vCPUs (AMD EPYC).", "HSE06 band edges of a bulk crystal in our DFT code (4 atoms): 6 s on 16 vCPUs (AMD EPYC).", "r²SCAN+rVV10 relaxation of a slab in our DFT code, 3 runs (54 to 166 atoms): 26 to 746 s each on 16 vCPUs (AMD EPYC).", "r²SCAN+rVV10 single point of a slab in our DFT code, 3 runs (54 to 166 atoms): 54 to 312 s each on 16 vCPUs (AMD EPYC)."]}